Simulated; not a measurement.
{"material": "a (111) superlattice of perovskite SrTiO₃ and SrSnO₃, with 2 and 2 planes of cations in turn, stress-free", "wanted": "its energy against competing phases", "series": ["a (111) superlattice of perovskite SrTiO₃ and another oxide, with 2 and 2 planes of cations in turn, stress-free: that oxide changes", "a (111) superlattice of perovskite SrTiO₃ and SrSnO₃, stress-free: the number of planes of each changes"], "method": "Plane-wave PAW DFT in VASP 6.6.1 (a patched build, r10), at 0 K and without spin, in a neutral periodic cell, Sr₈Ti₄Sn₄O₂₄. It has a cutoff of 600 eV, mostly the GW potentials, a correction for Pulay stress, and 8 k-points, moved a quarter of a step off Γ. The learned potential PET-MAD searched for distortions from 34 shaken starts, and PBEsol relaxed its lowest 3 minima and went on from the lowest. Each functional relaxed the atoms and the lattice itself, and went on downhill wherever a vibration at Γ was unstable, alone or with a strain, whose stiffness was taken from the learned potential. So only distortions with this cell's period were tried. Each other phase has its own search and relaxations, in a cell and on a k-mesh of its own. HSE06's energies are for the r²SCAN+rVV10 structures, as PBEsol's on a fine k-mesh plus the hybrid's change from it on a coarse one.", "definitions": "A formula unit is that of the undoped host, SrTiO₃, with its share of any added or missing atoms. Energies have no zero-point or thermal part, and no surfaces. A cell's framework is the bonds of the cations on Ti's sites, up to 1.3 times each one's mean length. The cell counts as its phase while it keeps most of the ideal framework's bonds, gains few others, and keeps roughly its shape, so it may be tilted, distorted, or rebuilt around a dopant. Coordinations are Hoppe's effective ones. Other compounds of these elements, which weren't tried, may lie lower.", "known_errors": ["These energies have no check against measurements for such oxides.", "No superlattice has a check against measurements.", "In four cases, finer k-meshes moved these energies by up to 1.5 meV per formula unit (6% of that difference), and HSE06's by up to 4 meV (1% of that one).", "The learned potential slightly favours polar forms. Of the first 135 cells that were searched again from another seed, two ended lower, by 1 and 4 meV per formula unit. "], "a_formula_unit_could_split_into": {"perovskite SrTiO₃": 0.5, "perovskite SrSnO₃": 0.5}, "its energy over the compounds into which it could split, in meV per formula unit": {"r²SCAN+rVV10": 48.4, "PBEsol": 52.8, "LDA": 51.7, "HSE06": 57.2, "methods_agree_on_the_sign": "yes"}, "each_phase_in_r²SCAN+rVV10": {"perovskite": {"space_group": "Pc", "a_b_c_A": [3.972, 3.972, 3.957], "volume_per_formula_unit_A3": 62.44, "mean_bond_A_and_coordination": {"Sr": [2.719, 10.0], "Ti": [1.965, 6.0], "Sn": [2.039, 6.0]}, "framework's_bonds": {"ideal": 48, "lost": 0, "new": 0}, "largest_shift_from_an_ideal_site_A": 0.41, "HSE06_gap_eV": 4.35}, "perovskite SrTiO₃": {"space_group": "Cc", "a_b_c_A": [3.899, 3.899, 3.894], "volume_per_formula_unit_A3": 59.2, "mean_bond_A_and_coordination": {"Sr": [2.743, 11.7], "Ti": [1.949, 5.9]}, "framework's_bonds": {"ideal": 24, "lost": 0, "new": 0}, "largest_shift_from_an_ideal_site_A": 0.13, "HSE06_gap_eV": 3.49}, "perovskite SrSnO₃": {"space_group": "Pnma", "a_b_c_A": [4.039, 4.039, 4.034], "volume_per_formula_unit_A3": 65.81, "mean_bond_A_and_coordination": {"Sr": [2.672, 8.4], "Sn": [2.057, 6.0]}, "framework's_bonds": {"ideal": 24, "lost": 0, "new": 0}, "largest_shift_from_an_ideal_site_A": 0.4, "HSE06_gap_eV": 3.63}}, "run_times": ["a search with the learned potential PET-MAD, 3 runs (20 to 40 atoms): 63 to 213 s each on 16 vCPUs (AMD EPYC, Intel Xeon).", "PBEsol relaxation in VASP, 4 runs (40 atoms): 332 to 666 s each on 32 vCPUs (AMD EPYC).", "PBEsol forces on displaced atoms in VASP, 7 runs (40 atoms): 1,087 to 3,505 s each on 32 vCPUs (AMD EPYC, Intel Xeon).", "r²SCAN+rVV10 relaxation in VASP, 2 runs (40 atoms): 1,028 to 1,852 s each on 32 vCPUs (AMD EPYC).", "PBEsol permittivity and Born charges by perturbation theory in VASP, 2 runs (40 atoms): 2,212 to 2,668 s each on 32 vCPUs (AMD EPYC).", "r²SCAN+rVV10 forces on displaced atoms in VASP, 6 runs (40 atoms): 764 to 1,778 s each on 32 vCPUs (AMD EPYC, Intel Xeon).", "r²SCAN+rVV10 relaxation under constant forces in VASP, 4 runs (40 atoms): 1,203 to 2,151 s each on 32 vCPUs (AMD EPYC, Intel Xeon).", "r²SCAN+rVV10 levels on a fine mesh in VASP (40 atoms): 917 s on 32 vCPUs (AMD EPYC).", "PBEsol relaxation under constant forces in VASP, 2 runs (40 atoms): 542 to 569 s each on 32 vCPUs (AMD EPYC).", "PBEsol levels on a fine mesh in VASP, 2 runs (40 atoms): 832 to 1,372 s each on 32 vCPUs (AMD EPYC).", "LDA relaxation in VASP (40 atoms): 506 s on 32 vCPUs (Intel Xeon).", "LDA forces on displaced atoms in VASP, 4 runs (40 atoms): 243 to 1,309 s each on 32 vCPUs (AMD EPYC).", "LDA permittivity and Born charges by perturbation theory in VASP (40 atoms): 2,499 s on 32 vCPUs (AMD EPYC).", "LDA relaxation under constant forces in VASP, 2 runs (40 atoms): 287 to 337 s each on 32 vCPUs (AMD EPYC).", "LDA levels on a fine mesh in VASP (40 atoms): 460 s on 32 vCPUs (Intel Xeon).", "HSE06 single point in VASP, 3 runs (20 to 40 atoms): 371 to 2,714 s each on 32 vCPUs (AMD EPYC, Intel Xeon).", "dielectric-dependent hybrid single point in VASP (40 atoms): 1,245 s on 32 vCPUs (AMD EPYC).", "PBEsol relaxation in VASP, 4 runs (20 atoms): 125 to 316 s each on 16 vCPUs (AMD EPYC, Intel Xeon).", "PBEsol forces on displaced atoms in VASP, 4 runs (20 atoms): 845 to 1,289 s each on 16 vCPUs (AMD EPYC).", "r²SCAN+rVV10 relaxation in VASP, 3 runs (20 atoms): 293 to 1,237 s each on 16 vCPUs (AMD EPYC).", "PBEsol permittivity and Born charges by perturbation theory in VASP, 2 runs (20 atoms): 1,308 to 2,349 s each on 16 vCPUs (AMD EPYC).", "r²SCAN+rVV10 forces on displaced atoms in VASP, 6 runs (20 atoms): 593 to 982 s each on 16 vCPUs (AMD EPYC).", "LDA relaxation in VASP, 2 runs (20 atoms): 261 to 856 s each on 16 vCPUs (AMD EPYC).", "LDA forces on displaced atoms in VASP, 4 runs (20 atoms): 135 to 669 s each on 16 vCPUs (AMD EPYC).", "PBEsol levels on a fine mesh in VASP, 2 runs (20 atoms): 176 to 277 s each on 16 vCPUs (AMD EPYC)."]}